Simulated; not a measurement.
{"formula": "Ba2Mo2N5", "space_group": "C2/m", "property": "plasma frequency and Fermi velocity", "method": {"name": "r²SCAN", "program": "The DFT code and BoltzTraP2 26.3.1", "known_error": "In our tests on 28 metals, its plasma frequencies missed the measured ones by 13% in the median and were mostly too high, most of all in the magnets Fe and FeSn, at 1.7 and 2.6 times the measured."}, "notes": ["BoltzTraP2 interpolated the bands from 1031 irreducible k-points. The sums over the Fermi surface are at 300 K, without spin–orbit coupling. The plasma frequency is Drude's, unscreened. All electrons are taken to have one mean free path λ, which isn't calculated. Correlations that make electrons heavier are left out."], "caution": "Some of these results are doubtful; see the notes after them.", "structure": {"cell": {"a": 11.639, "b": 3.974, "c": 6.652, "beta": 100.83}, "sites": [["Ba", "4i", 0.4131, 0, 0.6843], ["Mo", "4i", 0.1491, 0, 0.8999], ["N", "2a", 0, 0, 0], ["N", "4i", 0.1231, 0, 0.6309], ["N", "4i", 0.3245, 0, 0.0221]], "relaxed_in": "r²SCAN", "starting_structure": "a guess, made by putting other elements into another crystal's structure, and relaxing or resizing it with learned potentials"}, "values": {"plasma_frequency_eV": 1.64, "rms_fermi_velocity_1e5_m_per_s": 3.91, "resistivity_times_mean_free_path_1e-16_ohm_m2": 71.8, "lowest_plasma_frequency_eV": 0.18, "highest_plasma_frequency_eV": 2.77, "resistivity_times_mean_free_path_along_best_axis_1e-16_ohm_m2": 25.1, "resistivity_times_mean_free_path_along_worst_axis_1e-16_ohm_m2": null}, "ground_state": {"method": "r²SCAN", "program": "dft", "energy_above_hull_meV_per_atom": 0, "magnetic_order": "none"}, "notes_on_the_results": {"notes": ["The plasma frequency is 2.77 eV along b, 0.59 at 11° from the normal to the bc plane and 0.18 at 11° from c, with a root mean square of 1.64. On their own k-mesh, these sums have 0.11 states per eV and atom at the Fermi level.", "The resistivity times λ is 25.1 × 10⁻¹⁶ Ω m² along b, 545 at 10° from the normal to the bc plane and 5300 at 10° from c, with a harmonic mean of 71.8. A product of over 999 isn't given as a value, since it is only rough, and the k-mesh's noise can make it far too low.", "A plasma frequency under 0.2 eV may be mostly the k-mesh's noise.", "Its free electrons move almost only along one direction. Such a metal often opens a gap by a Peierls distortion, which needs a larger cell or less symmetry than the relaxation allows."]}, "run_times": {"this_property": ["r²SCAN single point with band energies, 5 runs (9 atoms, 300 k-points): from 10 s (bands at 431 k-points) to 16 s (bands at 1,031 k-points) on 16 vCPUs (AMD EPYC), summing to 64 s.", "BoltzTraP2, band interpolation and Boltzmann transport, 3 runs (9 atoms, 1 band): from 2 s (153 irreducible k-points) to 5 s (1,031 irreducible k-points) on 4 vCPUs (AMD EPYC), summing to 9 s.", "Together these used 18 vCPU-minutes."]}}